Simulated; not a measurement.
{"series": "Interstitial C at the 1/2⟨110⟩ 60° dislocation in fcc elements", "what_changes": "the host", "about": "These values are gathered from the members' own records, and the series may have further members that aren't given here. A pair of members is compared in the methods that have both. The methods disagree on it if two put it in opposite orders, each by more than any stated margin, and it's otherwise too close to tell if one is within that margin. Signs are counted likewise. A percentage is null where the mean size is within the margin. Agreement between methods doesn't show that they're right.", "quantities": [{"quantity": "the binding energy at the best place found, in eV (positive for attraction)", "methods_and_checks": ["Plane-wave PAW DFT, on periodic arrays of dislocations 1 to 4 nm apart. PBEsol relaxed the structures, or RPBE those of Fe, Co and Ni, and the other methods are single points. This kind of calculation narrowly missed its check against measurements. r²SCAN gave 9 of 13 bindings within a factor of 1.5 (median error 18%), while H in Al, N in Fe, O in Ta and Ag in Al were 36 to 70% too weak. Differences between like cases had 13 of 16 signs right, but a median error of 53%, where 50% was allowed. That covers only the hosts Al, Fe, Ni, Cu, Ag, Ta and W."], "members": [{"member": "Cu"}, {"member": "Rh"}, {"member": "Ir"}, {"member": "Pt"}, {"member": "Au", "RPBE": 0.3}]}]}